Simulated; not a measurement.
{"material": "Pm-3m LaZn(100) on I-4 ZnGa₂Te₄(100)", "family": "metals on semiconductors and insulators", "design": {"substrate": "ZnGa2Te4", "film": "LaZn", "fit": 1}, "method": "One abrupt interface between two stoichiometric slabs in vacuum, at 0 K, with the film strained to the substrate. Indices are on the axes of each space group's standard setting. Each crystal was relaxed beforehand in r²SCAN+rVV10 in VASP. The learned potential PET-MAD ranked its faces and endings, and with D3 chose the arrangement, and but for magnetic metals and some other magnets set the film's thinning and inner displacements and each slab's far face, which DFT holds as they are. r²SCAN+rVV10 in our DFT code (PAW, 480 eV, dipole correction) relaxed up to 6 Å on each side of the interface, and the same atoms of each slab alone, for up to three pairs of endings. The values are those of the pair with the highest work of separation less the cost of its two cuts, which is the potential's less what the bare slabs gain in DFT. Band edges are those of the unstrained bulk crystals in HSE06, plus any spin–orbit shift from r²SCAN in VASP, lined up by the atoms' potentials in each slab's middle, and followed to the interface along any field there.", "check_against_measurements": {"summary": "The barriers were compared with published measurements on 249 pairs, whatever face was measured and with a pair's two barriers related by its measured gap, and were 0.45 eV off for electrons and 0.53 for holes (root mean square), with the largest misses on wide gaps. Their differences between two substrates under one metal beat predicting none, though for electrons only narrowly without the gaps of over 5 eV, but those between two metals on one substrate didn't: they were 0.44 eV off against 0.38, though 70% of those measured at 0.2 eV or more had the right sign. The works were compared with those of 62 pairs, mostly from liquid drops on ceramics or glass and then raised by 28% (the median by which the solid metals' calculated surface energies exceed their liquids' measured surface tensions), and were 0.76 J/m² too high on average, most of all on nitrides, SiC and diamond, and their differences were worse than predicting none (1.04 against 0.54 J/m²). The dipole is unchecked. Where two metals' barriers were calculated to differ by 0.65 eV or more, the measured difference was typically a third of that, so a ranking of metals is the calculation's, and may not hold in real contacts. The 25 electron barriers that were calculated at 0.6 eV or less, with 1.5 eV or more for holes, were 0.5 eV too low on average. About a fifth of the library was added after this comparison: most of its magnets, ordered alloys and semimetals, every crystal of over 24 atoms, and those with Pr, Nd or a noble gas. Eleven electron barriers with those metals, seven of them Cr's, were then 0.77 eV off, or 0.43 without Cr on BN, which was 2.2 eV too low. Three more were stopped unfinished.", "properties": {"electron barrier": {"bar": "missed, with an error in a change of substrate of 0.63 eV, against a bar of 0.40 and 1.31 for predicting no change", "least_change_taken_as_resolved": "0.65 eV"}, "hole barrier": {"bar": "missed, with an error in a change of substrate of 0.80 eV, against a bar of 0.40 and 1.71 for predicting no change", "least_change_taken_as_resolved": "0.8 eV"}}, "failed": {"a barrier's change between two metals on one substrate": "an error of 0.44 eV, against a bar of 0.40 and 0.38 for predicting no change", "work of separation": "an error in a change of 1.04 J/m², against a bar of 0.45 and 0.54 for predicting no change"}}, "known_limit": "Against measurements of liquid metals on crystals with a gap, this method's works of separation did worse than predicting no change. They are those of ideal, clean faces, and can be many times the measured ones, above all on diamond, SiC and nitrides. Our DFT code often warns that a k-mesh, which is shifted off Γ, lacks the crystal's symmetry. For 107 bulk crystals with that warning, the HSE06 gaps were within 0.1 eV of VASP's. Its effect on the slabs is untested.", "warnings": ["Nothing tests how far the two crystals would react in time, or whether this interface could be grown. Other faces, endings or oxygen contents can give very different values."], "caution": "Some of these results are doubtful; see the notes after them.", "substrate": {"formula": "ZnGa2Te4", "space_group": "I-4", "lattice_lengths_A": [5.977, 5.977, 11.822], "face": "(100)", "cells_in_the_ending": 1, "outer_planes_before_relaxing": "Te₂, ZnGa₂ at 1.6 Å, Te₄ at 3.1 Å (the cut goes through a plane of Te₄, and leaves it partly filled, with Te₂)", "on_the_relaxed_bare_face": "each element's outermost atom lies at a depth of 0.0 Å for Te, 1.5 Å for Ga and 2.0 Å for Zn", "hse06_gap_eV": 1.54, "r2scan_rvv10_gap_without_spin_orbit_coupling_eV": 1.39, "spin_orbit_coupling_included": true, "bare_ionisation_energy_eV": 5.7, "bare_electron_affinity_eV": 4.16}, "film": {"formula": "LaZn", "space_group": "Pm-3m", "lattice_lengths_A": [3.736, 3.736, 3.736], "face": "(100)", "cells_in_the_ending": 1, "outer_planes_before_relaxing": "La, Zn at 1.9 Å", "on_the_relaxed_bare_face": "each element's outermost atom lies at a depth of 0.0 Å for La and 1.6 Å for Zn", "note": "The lattice lengths are the unstrained crystal's, and the bare levels the strained film's.", "bare_work_function_eV": 2.91}, "fit": "10 cells of LaZn(100) on 2 of ZnGa₂Te₄(100), with [03-1] along [001], in 141.3 Å² and 192 atoms; the film is strained by +1.2% and +0.1% in the plane and −0.8% along its normal", "values": {"electron_barrier_eV": 0.67, "hole_barrier_eV": 0.87, "work_of_separation_J_per_m2": 1.8, "shortest_distance_across_A": 2.75, "interface_dipole_eV": -1.92}, "standard_errors": {}, "definitions": {"electron_barrier_eV": "The substrate's conduction edge less the Fermi level.", "hole_barrier_eV": "The Fermi level less the substrate's valence edge.", "work_of_separation_J_per_m2": "The energy to part the interface into two relaxed slabs, with the film still strained.", "shortest_distance_across_A": "The shortest distance between an atom of the substrate and one of the film.", "interface_dipole_eV": "How far joining raises the film's levels against the substrate's, from where a common vacuum level puts them."}, "search": ["the learned potential PET-MAD, with D3's dispersion, relaxed 32 placings of 2 pairs of endings, and has a work of separation of 1.87 J/m² for this one", "ZnGa₂Te₄ ends, before relaxing and in one cell of its face, in Te₂, ZnGa₂ at 1.6 Å, Te₄ at 3.1 Å (the cut goes through a plane of Te₄, and leaves it partly filled, with Te₂)", "LaZn ends, before relaxing and in one cell of its face, in La, Zn at 1.9 Å"], "other_endings": ["in the same DFT with LaZn ending in Zn, La at 1.9 Å, which ranks 0.26 J/m² behind: electron barrier 0.72 eV, hole barrier 0.82 eV, dipole −0.81 eV and work of separation 1.52 J/m², with a bare work function of 4.06 eV for LaZn and Zn–Ga nearest across (its joined cell's furthest atom, of Zn, moved 3.32 Å; less sure, for a rearranged joined cell, the start of a reaction or of mixing and a slab that may have changed form)"], "bonding": "shortest distance across 2.75 Å (Zn–Te, the film's atom first); contacts within 1.17 times their covalent radii and 0.7 Å of both atoms' shortest: Zn–Te 2.1 per nm² at 2.75–2.85 Å, La–Ga 8.5 per nm² at 3.04–3.72 Å, La–Te 16.3 per nm² at 3.11–3.86 Å, La–Zn 4.2 per nm² at 3.12–3.72 Å", "structure": {"cell_A": [[0.0, 11.822, 0.0], [-11.955, 0.0, 0.0], [0.0, 0.0, 51.2]], "symbols": "Te Te Zn Ga Ga Te Te Te Te Zn Ga Ga Te Te Te Te Zn Ga Ga Te Te Te Te Zn Ga Ga Te Te Te Te Zn Ga Ga Te Te Te Te Zn Ga Ga Te Te Te Te Zn Ga Ga Te Te Te Te Zn Ga Ga Te Te Te Te Zn Ga Ga Te Te Te Te Zn Ga Ga Te Te Te Te Zn Ga Ga Te Te Te Te Zn Ga Ga Te Te Te Te Zn Ga Ga Te Te Te Te Zn Ga Ga Te Te Te Te Zn Ga Ga Te Te Te Te Zn Ga Ga Te Te Zn La Zn La Zn La Zn La Zn La Zn La Zn La Zn La Zn La Zn La Zn La Zn La Zn La Zn La Zn La Zn La Zn La Zn La Zn La Zn La Zn La Zn La Zn La Zn La Zn La Zn La Zn La Zn La Zn La Zn La Zn La Zn La Zn La Zn La Zn La Zn La Zn La Zn La Zn La Zn La", "substrate_atoms": 112, "positions_from_the_learned_potential_A": [[-1.44, 7.31, 6.6], [-4.54, 10.42, 6.69], [-2.61, 6.39, 8.63], [-3.36, 11.37, 8.69], [-0.04, 8.8, 8.11], [-4.56, 1.61, 9.7], [-1.4, 4.33, 9.72], [-1.49, 10.18, 9.96], [-4.48, 7.57, 9.96], [-11.95, 0.04, 11.34], [-11.95, 5.9, 11.33], [-2.97, 2.97, 11.34], [-1.58, 7.49, 12.73], [-4.38, 10.25, 12.74], [-4.58, 4.33, 12.92], [-1.41, 1.58, 12.93], [-2.99, 5.91, 14.32], [-2.99, 11.82, 14.32], [-0.0, 8.87, 14.32], [-4.57, 1.58, 15.72], [-1.39, 4.33, 15.73], [-1.6, 10.25, 15.9], [-4.4, 7.49, 15.92], [-0.0, 11.82, 17.31], [-0.0, 5.91, 17.31], [-2.99, 2.96, 17.31], [-1.58, 7.49, 18.71], [-4.38, 10.25, 18.72], [-4.58, 4.33, 18.89], [-1.41, 1.58, 18.91], [-2.99, 5.91, 20.3], [-2.99, 11.82, 20.3], [-0.0, 8.87, 20.3], [-4.57, 1.58, 21.69], [-1.39, 4.33, 21.71], [-1.6, 10.25, 21.88], [-4.4, 7.49, 21.9], [-0.0, 11.82, 23.29], [-0.0, 5.91, 23.29], [-2.99, 2.96, 23.29], [-1.58, 7.49, 24.68], [-4.38, 10.25, 24.7], [-4.58, 4.33, 24.87], [-1.41, 1.58, 24.89], [-3.05, 5.95, 26.24], [-2.9, 11.78, 26.31], [-11.93, 8.86, 26.17], [-4.25, 1.53, 27.84], [-1.37, 4.88, 27.9], [-1.43, 10.02, 27.98], [-4.67, 7.48, 27.78], [-4.96, 11.16, 29.39], [-6.99, 6.44, 28.91], [-2.62, 3.09, 29.5], [-4.61, 5.16, 30.6], [-2.11, 0.33, 30.92], [-7.42, 7.31, 6.6], [-10.52, 10.42, 6.69], [-8.59, 6.39, 8.63], [-9.34, 11.37, 8.69], [-6.01, 8.8, 8.11], [-10.54, 1.61, 9.7], [-7.38, 4.33, 9.72], [-7.47, 10.18, 9.96], [-10.46, 7.57, 9.96], [-5.97, 0.04, 11.34], [-5.97, 5.9, 11.33], [-8.95, 2.97, 11.34], [-7.56, 7.49, 12.73], [-10.36, 10.25, 12.74], [-10.56, 4.33, 12.92], [-7.39, 1.58, 12.93], [-8.97, 5.91, 14.32], [-8.97, 11.82, 14.32], [-5.98, 8.87, 14.32], [-10.55, 1.58, 15.72], [-7.37, 4.33, 15.73], [-7.57, 10.25, 15.9], [-10.37, 7.49, 15.92], [-5.98, 11.82, 17.31], [-5.98, 5.91, 17.31], [-8.97, 2.96, 17.31], [-7.56, 7.49, 18.71], [-10.36, 10.25, 18.72], [-10.56, 4.33, 18.89], [-7.39, 1.58, 18.91], [-8.97, 5.91, 20.3], [-8.97, 11.82, 20.3], [-5.98, 8.87, 20.3], [-10.55, 1.58, 21.69], [-7.37, 4.33, 21.71], [-7.57, 10.25, 21.88], [-10.37, 7.49, 21.9], [-5.98, 11.82, 23.29], [-5.98, 5.91, 23.29], [-8.97, 2.96, 23.29], [-7.56, 7.49, 24.68], [-10.36, 10.25, 24.7], [-10.56, 4.33, 24.87], [-7.39, 1.58, 24.89], [-8.76, 5.66, 26.15], [-9.02, 0.0, 26.33], [-6.09, 9.03, 26.27], [-10.79, 1.36, 27.87], [-7.36, 4.06, 27.76], [-7.53, 10.43, 28.18], [-10.14, 7.48, 27.53], [-11.1, 10.94, 29.46], [-0.33, 7.19, 29.1], [-9.08, 2.62, 29.39], [-10.51, 5.04, 30.46], [-6.02, 1.5, 30.92], [-2.47, 0.26, 44.6], [-0.08, 1.45, 42.96], [-2.47, 0.27, 41.11], [-0.07, 1.45, 39.26], [-2.46, 0.27, 37.41], [-11.93, 1.49, 35.65], [-1.81, 0.25, 33.64], [-11.53, 2.16, 31.56], [-6.06, 1.45, 44.6], [-3.66, 2.63, 42.96], [-6.06, 1.45, 41.11], [-3.66, 2.64, 39.26], [-6.05, 1.45, 37.41], [-3.72, 2.5, 35.58], [-6.45, 1.69, 33.66], [-3.55, 2.77, 32.47], [-9.64, 2.63, 44.6], [-7.25, 3.81, 42.96], [-9.64, 2.64, 41.11], [-7.24, 3.82, 39.26], [-9.64, 2.64, 37.41], [-7.08, 4.14, 35.42], [-9.28, 2.56, 33.78], [-7.5, 4.21, 31.37], [-3.67, 8.54, 44.6], [-1.27, 9.72, 42.96], [-3.67, 8.55, 41.11], [-1.27, 9.73, 39.26], [-3.66, 8.55, 37.41], [-1.38, 9.72, 35.64], [-3.18, 8.17, 33.35], [-0.78, 9.44, 31.61], [-7.25, 9.72, 44.6], [-4.86, 10.9, 42.96], [-7.25, 9.73, 41.11], [-4.85, 10.91, 39.26], [-7.24, 9.73, 37.41], [-4.79, 11.02, 35.58], [-7.41, 9.51, 33.16], [-4.64, 10.93, 32.48], [-10.84, 10.9, 44.6], [-8.44, 0.26, 42.96], [-10.84, 10.91, 41.11], [-8.44, 0.27, 39.26], [-10.83, 10.91, 37.41], [-8.35, 0.12, 35.52], [-10.98, 11.23, 33.62], [-8.69, 11.8, 31.46], [-4.86, 4.99, 44.6], [-2.47, 6.17, 42.96], [-4.86, 5.0, 41.11], [-2.46, 6.18, 39.26], [-4.85, 5.0, 37.41], [-2.57, 5.96, 35.53], [-4.84, 5.7, 33.36], [-1.62, 5.72, 31.42], [-8.45, 6.18, 44.6], [-6.05, 7.36, 42.96], [-8.45, 6.18, 41.11], [-6.05, 7.36, 39.26], [-8.44, 6.18, 37.41], [-5.89, 7.73, 35.42], [-7.25, 6.94, 32.95], [-5.29, 8.24, 30.91], [-0.08, 7.36, 44.6], [-9.64, 8.54, 42.96], [-0.08, 7.36, 41.11], [-9.64, 8.55, 39.26], [-0.07, 7.36, 37.41], [-9.73, 8.68, 35.33], [-0.46, 7.41, 33.9], [-9.21, 8.19, 30.47], [-1.27, 3.81, 44.6], [-10.83, 4.99, 42.96], [-1.28, 3.82, 41.11], [-10.83, 5.0, 39.26], [-1.27, 3.82, 37.41], [-10.92, 4.85, 35.92], [-0.99, 3.82, 33.82], [-9.94, 5.89, 33.4]], "relaxed_positions_A": [[-1.44, 7.31, 6.6], [-4.54, 10.42, 6.69], [-2.61, 6.39, 8.63], [-3.36, 11.37, 8.69], [-0.04, 8.8, 8.11], [-4.56, 1.61, 9.7], [-1.4, 4.33, 9.72], [-1.49, 10.18, 9.96], [-4.48, 7.57, 9.96], [-11.95, 0.04, 11.34], [-11.95, 5.9, 11.33], [-2.97, 2.97, 11.34], [-1.58, 7.49, 12.73], [-4.38, 10.25, 12.74], [-4.58, 4.33, 12.92], [-1.41, 1.58, 12.93], [-2.99, 5.91, 14.32], [-2.99, 11.82, 14.32], [0.0, 8.87, 14.32], [-4.57, 1.58, 15.72], [-1.39, 4.33, 15.73], [-1.6, 10.25, 15.9], [-4.4, 7.49, 15.92], [0.0, 11.82, 17.31], [0.0, 5.91, 17.31], [-2.99, 2.96, 17.31], [-1.58, 7.49, 18.71], [-4.38, 10.25, 18.72], [-4.58, 4.33, 18.89], [-1.41, 1.58, 18.91], [-2.99, 5.91, 20.3], [-2.99, 11.82, 20.3], [0.0, 8.87, 20.3], [-4.57, 1.58, 21.69], [-1.39, 4.33, 21.71], [-1.6, 10.25, 21.88], [-4.4, 7.49, 21.9], [0.0, 11.82, 23.29], [0.0, 5.91, 23.29], [-2.99, 2.96, 23.29], [-1.58, 7.49, 24.68], [-4.38, 10.25, 24.7], [-4.58, 4.33, 24.87], [-1.41, 1.58, 24.89], [-3.0, 5.9, 26.25], [-2.9, 11.77, 26.3], [-11.94, 8.88, 26.19], [-4.22, 1.54, 27.84], [-1.29, 4.93, 27.93], [-1.47, 10.08, 27.95], [-4.71, 7.38, 27.73], [-4.91, 11.17, 29.36], [-7.07, 6.51, 28.98], [-2.51, 3.07, 29.48], [-4.53, 5.06, 30.58], [-2.17, 0.18, 31.0], [-7.42, 7.31, 6.6], [-10.52, 10.42, 6.69], [-8.59, 6.39, 8.63], [-9.34, 11.37, 8.69], [-6.01, 8.8, 8.11], [-10.54, 1.61, 9.7], [-7.38, 4.33, 9.72], [-7.47, 10.18, 9.96], [-10.46, 7.57, 9.96], [-5.97, 0.04, 11.34], [-5.97, 5.9, 11.33], [-8.95, 2.97, 11.34], [-7.56, 7.49, 12.73], [-10.36, 10.25, 12.74], [-10.56, 4.33, 12.92], [-7.39, 1.58, 12.93], [-8.97, 5.91, 14.32], [-8.97, 11.82, 14.32], [-5.98, 8.87, 14.32], [-10.55, 1.58, 15.72], [-7.37, 4.33, 15.73], [-7.57, 10.25, 15.9], [-10.37, 7.49, 15.92], [-5.98, 11.82, 17.31], [-5.98, 5.91, 17.31], [-8.97, 2.96, 17.31], [-7.56, 7.49, 18.71], [-10.36, 10.25, 18.72], [-10.56, 4.33, 18.89], [-7.39, 1.58, 18.91], [-8.97, 5.91, 20.3], [-8.97, 11.82, 20.3], [-5.98, 8.87, 20.3], [-10.55, 1.58, 21.69], [-7.37, 4.33, 21.71], [-7.57, 10.25, 21.88], [-10.37, 7.49, 21.9], [-5.98, 11.82, 23.29], [-5.98, 5.91, 23.29], [-8.97, 2.96, 23.29], [-7.56, 7.49, 24.68], [-10.36, 10.25, 24.7], [-10.56, 4.33, 24.87], [-7.39, 1.58, 24.89], [-8.8, 5.71, 26.23], [-9.03, 0.01, 26.37], [-6.1, 9.03, 26.28], [-10.83, 1.34, 27.9], [-7.42, 4.09, 27.84], [-7.49, 10.44, 28.12], [-10.24, 7.49, 27.62], [-11.07, 10.92, 29.54], [-0.51, 7.37, 29.21], [-9.11, 2.61, 29.46], [-10.49, 5.07, 30.44], [-6.08, 1.44, 30.94], [-2.46, 0.28, 44.74], [-0.06, 1.46, 43.1], [-2.46, 0.28, 41.25], [-0.06, 1.47, 39.41], [-2.45, 0.28, 37.55], [-11.93, 1.51, 35.72], [-1.91, 0.2, 33.74], [-11.66, 2.15, 31.58], [-6.04, 1.46, 44.74], [-3.65, 2.64, 43.1], [-6.04, 1.47, 41.25], [-3.64, 2.65, 39.41], [-6.04, 1.47, 37.55], [-3.67, 2.62, 35.6], [-6.32, 1.62, 33.71], [-3.52, 2.69, 32.43], [-9.63, 2.64, 44.74], [-7.23, 3.82, 43.1], [-9.63, 2.65, 41.25], [-7.23, 3.83, 39.41], [-9.62, 2.65, 37.55], [-7.17, 3.95, 35.6], [-9.41, 2.58, 33.85], [-7.45, 4.23, 31.43], [-3.65, 8.55, 44.74], [-1.26, 9.73, 43.1], [-3.65, 8.56, 41.25], [-1.25, 9.74, 39.41], [-3.64, 8.56, 37.55], [-1.34, 9.75, 35.78], [-3.19, 8.15, 33.48], [-0.76, 9.37, 31.87], [-7.24, 9.74, 44.74], [-4.84, 10.92, 43.1], [-7.24, 9.74, 41.25], [-4.84, 10.92, 39.41], [-7.23, 9.74, 37.55], [-4.79, 11.08, 35.63], [-7.45, 9.5, 33.33], [-4.76, 10.81, 32.46], [-10.82, 10.92, 44.74], [-8.43, 0.28, 43.1], [-10.83, 10.92, 41.25], [-8.43, 0.28, 39.41], [-10.82, 10.92, 37.55], [-8.37, 0.11, 35.62], [-11.03, 11.17, 33.85], [-8.79, 11.96, 31.77], [-4.85, 5.01, 44.74], [-2.45, 6.19, 43.1], [-4.85, 5.01, 41.25], [-2.45, 6.19, 39.41], [-4.84, 5.01, 37.55], [-2.55, 6.04, 35.68], [-4.78, 5.71, 33.34], [-1.58, 5.69, 31.54], [-8.43, 6.19, 44.74], [-6.04, 7.37, 43.1], [-8.43, 6.2, 41.25], [-6.04, 7.38, 39.41], [-8.43, 6.19, 37.55], [-5.9, 7.5, 35.59], [-7.18, 7.04, 32.89], [-5.04, 8.17, 30.8], [-0.07, 7.37, 44.74], [-9.63, 8.55, 43.1], [-0.07, 7.38, 41.25], [-9.62, 8.56, 39.41], [-0.06, 7.38, 37.55], [-9.67, 8.63, 35.49], [-0.36, 7.31, 34.09], [-9.09, 8.3, 30.49], [-1.26, 3.82, 44.74], [-10.82, 5.01, 43.1], [-1.26, 3.83, 41.25], [-10.82, 5.01, 39.41], [-1.25, 3.83, 37.55], [-10.88, 4.93, 36.02], [-1.0, 3.86, 33.94], [-9.88, 5.77, 33.41]], "largest_force_eV_per_A": 0.057}, "notes_on_the_results": {"warnings": ["ZnGa₂Te₄'s bare levels, and so the dipole, are those of its partly filled plane, and may be far from a real surface's. So may the line-up, where the crystals hardly bond.", "The joined cell has rearranged, moving an atom of Te in ZnGa₂Te₄ by 1.6 Å and an atom of La in LaZn by 1.9 Å, and another search could end elsewhere.", "The crystals have begun to react or mix, and the values include that. These atoms have lost at least half of their shortest bonds to their own crystal, and are bonded to the other: 1 Te of ZnGa₂Te₄ (from Ga to Zn)."]}, "run_times": ["structure search with the learned potential PET-MAD and D3 (192 atoms): 372 s on 16 vCPUs (Intel Xeon).", "r²SCAN+rVV10 potentials and edges of a bulk crystal in our DFT code (7 atoms): 7 s on 16 vCPUs (AMD EPYC).", "HSE06 band edges of a bulk crystal in our DFT code (7 atoms): 13 s on 16 vCPUs (AMD EPYC).", "r²SCAN+rVV10 relaxation of a slab in our DFT code, 2 runs (112 to 192 atoms): 194 to 2,544 s each on 16 vCPUs (AMD EPYC).", "r²SCAN+rVV10 single point of a slab in our DFT code (192 atoms): 904 s on 60 vCPUs (AMD EPYC).", "r²SCAN+rVV10 single point of a slab in our DFT code (112 atoms): 295 s on 16 vCPUs (AMD EPYC).", "r²SCAN+rVV10 relaxation of a slab in our DFT code, 2 runs (80 atoms): 550 to 699 s each on 16 vCPUs (AMD EPYC, Intel Xeon).", "r²SCAN+rVV10 single point of a slab in our DFT code, 2 runs (80 atoms): 718 to 797 s each on 16 vCPUs (AMD EPYC).", "r²SCAN+rVV10 relaxation of a slab in our DFT code, 2 runs (192 atoms): 4,174 to 5,172 s each on 60 vCPUs (Intel Xeon).", "r²SCAN+rVV10 single point of a slab in our DFT code (192 atoms): 11,471 s on 60 vCPUs (Intel Xeon)."]}